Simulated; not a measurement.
{"formula": "Y2MnRh3", "space_group": "R-3m", "property": "plasma frequency and Fermi velocity", "method": {"name": "r²SCAN", "program": "The DFT code and BoltzTraP2 26.3.1", "known_error": "In our tests on 28 metals, its plasma frequencies missed the measured ones by 13% in the median and were mostly too high, most of all in the magnets Fe and FeSn, at 1.7 and 2.6 times the measured."}, "notes": ["BoltzTraP2 interpolated the bands from 1963 irreducible k-points. The sums over the Fermi surface are at 300 K, without spin–orbit coupling, averaged over magnetic domains. The plasma frequency is Drude's, unscreened. All electrons are taken to have one mean free path λ, which isn't calculated. Correlations that make electrons heavier are left out.", "These are the figures of the magnetic order that is given, and can change much with that order.", "The remaining notes are on the crystal's structure and ground state.", "r²SCAN can give a metal moments that are too large, or that the real one lacks, and can choose the wrong order."], "caution": "The crystal's structure or ground state is in some doubt; see the notes after the results.", "structure": {"cell": {"a": 5.529, "c": 12.098}, "sites": [["Y", "6c", 0, 0, 0.371], ["Mn", "3a", 0, 0, 0], ["Rh", "9d", 0.5, 0, 0.5]], "relaxed_in": "r²SCAN", "starting_structure": "a guess, made by putting other elements into another crystal's structure, and relaxing or resizing it with learned potentials"}, "values": {"plasma_frequency_eV": 2.69, "rms_fermi_velocity_1e5_m_per_s": 3.1, "resistivity_times_mean_free_path_1e-16_ohm_m2": 23.3, "lowest_plasma_frequency_eV": 2.61, "highest_plasma_frequency_eV": 2.72, "resistivity_times_mean_free_path_along_best_axis_1e-16_ohm_m2": 23.0, "resistivity_times_mean_free_path_along_worst_axis_1e-16_ohm_m2": 23.4}, "ground_state": {"method": "r²SCAN", "program": "dft", "energy_above_hull_meV_per_atom": 0, "magnetic_order": "antiferromagnetic"}, "notes_on_the_results": {"notes": ["The plasma frequency is 2.72 eV in the ab plane and 2.61 along c, with a root mean square of 2.69. On their own k-mesh, these sums have 0.51 states per eV and atom at the Fermi level.", "The resistivity times λ is 23.4 × 10⁻¹⁶ Ω m² in the ab plane and 23.0 along c, with a harmonic mean of 23.3.", "The remaining notes are on the crystal's structure and ground state.", "In its magnetic order, a distortion strains the crystal by up to 0.4%, which is averaged out in the structure that is given."]}, "run_times": {"this_property": ["r²SCAN single point with band energies, 11 runs (12 atoms, 512 k-points, spin-polarised): from 38 s (bands at 101 k-points) to 80 s (bands at 491 k-points) on 16 vCPUs (AMD EPYC), summing to 11 min.", "BoltzTraP2, band interpolation and Boltzmann transport, 4 runs (12 atoms, 14 bands): from 4 s (101 irreducible k-points) to 25 s (1,963 irreducible k-points) on 4 vCPUs (AMD EPYC), summing to 42 s.", "Together these used 2.9 vCPU-hours."]}}